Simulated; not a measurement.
{"formula": "Ca2MgPoO6", "space_group": "P2_1/c", "property": "orbital make-up of the electronic states", "method": {"name": "r²SCAN, with Löwdin's projections of the states", "program": "our DFT code", "known_error": "In our tests on 61 crystals, our DFT code and VASP agreed within 0.05 eV on a centre and 1 point on a share nine times in ten, but another choice of orbitals often changes a share by 10 to 60% of itself, and typically moves a centre by 0.1 eV, or by 0.3 for an early metal's d and 0.7 for a metal's p."}, "notes": ["Our DFT code projects the states on free atoms' orbitals, made orthogonal by Löwdin's method, and our own script averages over energy, so counts and shares are approximate.", "A shell's centre is the mean energy of the middle 80% of its filled states, over all its element's atoms, and its marks are the means around their 10% and 90% points. Its count includes its share of the bonds, so a formally empty shell has one too.", "What a shell has below the lowest energy that is counted, as in the 2s bands of N, O and F, is left out, so its count can be short.", "Energies are from the valence-band top, and states are counted down to −12 eV. A shell may have gaps between its marks, so its centre is a mean and needn't be a level. Weight in a distant band can pull a mark far out, and the centre too.", "The shares of the highest filled and the lowest empty state are means over any states that are degenerate with them. Those within 0.3 eV can differ, since a flatter band nearby can outweigh that state.", "The empty d shell of Ca is projected on for the shares, and not for the counts.", "The d shell of Ca is wide enough to take in part of the neighbours' states, so its weight in the filled states can be too high.", "These states are calculated without spin–orbit coupling, which would split Po 6p.", "The remaining notes are on the crystal's structure and ground state.", "Nearly all the compounds of Po from which the hull is built are copies of like elements' compounds, so a missing competing phase is likelier than usual."], "caution": "Some of these results are doubtful; see the notes after them.", "structure": {"cell": {"a": 5.521, "b": 5.699, "c": 9.601, "beta": 124.64}, "sites": [["Ca", "4e", 0.2322, 0.0551, 0.7477], ["Mg", "2a", 0, 0, 0], ["Po", "2d", 0.5, 0, 0.5], ["O", "4e", 0.1506, 0.1986, 0.4485], ["O", "4e", 0.2482, 0.7066, 0.4429], ["O", "4e", 0.3575, 0.0396, 0.2534]], "relaxed_in": "r²SCAN", "starting_structure": "a guess, made by putting other elements into another crystal's structure, with its cell estimated from like compounds, by learned potentials and a fit to DFT's volumes"}, "values": {"filled_shells": {"Po 6p": {"electrons_per_atom": 1.3, "centre_eV": -4.28, "lower_mark_eV": -4.8, "upper_mark_eV": -3.2}, "O 2p": {"electrons_per_atom": 5.2, "centre_eV": -1.46, "lower_mark_eV": -4.1, "upper_mark_eV": -0.3}}, "shares_within_0.3_eV_of_the_valence_band_top_percent": {"O 2p": 96, "Ca 3d": 2, "the rest": 2}, "shares_within_0.3_eV_of_the_conduction_band_bottom_percent": {"O 2p": 59, "Ca 3d": 1, "the rest": 40}, "shares_of_the_highest_filled_state_percent": {"O 2p": 97, "Ca 3d": 2, "the rest": 1}, "shares_of_the_lowest_empty_state_percent": {"O 2p": 56, "the rest": 44}}, "ground_state": {"method": "r²SCAN", "program": "our DFT code", "energy_above_hull_meV_per_atom": 0, "magnetic_order": "none"}, "notes_on_the_results": {"notes": ["The rest of the states lies in shells that aren't named, such as most elements' outer s, or in no orbital, as between the atoms. At the conduction-band bottom it is so large that the named shells are a poor description. Most metals' empty p shells aren't projected on, so their neighbours' counts and shares take in part of that weight.", "The remaining notes are on the crystal's structure and ground state.", "Spin–orbit coupling narrows the gap in r²SCAN little, if at all. In our tests on such compounds of Pb, Bi or Po, that gap was typically 20 to 30% narrower than HSE06's, which may itself be too wide."]}, "run_times": {"this_property": ["Our DFT code, r²SCAN single point with density of states, 2 runs (20 atoms, 100 k-points, 700-point k-mesh for the density of states): 70 to 83 s each on 16 vCPUs (Intel Xeon).", "Of these, the runs added for the analysis of the shells (methods run: r²SCAN) used 19 vCPU-minutes.", "Of these, the runs added for the analysis of the band edges (methods run: r²SCAN) used 22 vCPU-minutes.", "A calculation may also rest on runs that weren't added for it."]}}